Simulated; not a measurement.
{"material": "R-3m KErS₂(10-14) on P6₃/m Ca₅P₃O₁₂F(10-11)", "family": "junctions of semiconductors and insulators", "design": {"substrate": "Ca5P3O12F", "film": "KErS2", "fit": 1}, "method": "One abrupt interface between two stoichiometric slabs in vacuum, at 0 K, with the film strained to the substrate. Indices are on the axes of each space group's standard setting. Each crystal was relaxed beforehand in r²SCAN+rVV10 in VASP. The learned potential PET-MAD ranked its faces and endings, and with D3 chose the arrangement, and but for magnetic metals and some other magnets set the film's thinning and inner displacements and each slab's far face, which DFT holds as they are. r²SCAN+rVV10 in our DFT code (PAW, 480 eV, dipole correction) relaxed up to 6 Å on each side of the interface, and the same atoms of each slab alone, for up to three pairs of endings. The values are those of the pair with the highest work of separation less the cost of its two cuts, which is the potential's less what the bare slabs gain in DFT. Band edges are those of the unstrained bulk crystals in HSE06, plus any spin–orbit shift from r²SCAN in VASP, lined up by the atoms' potentials in each slab's middle, and followed to the interface along any field there.", "check_against_measurements": {"summary": "The valence offsets were compared with published measurements on 103 pairs, whatever face was measured, and the conduction offsets on 40, many of them derived from measured gaps. They were 0.91 and 0.93 eV off (root mean square). Half of the valence offsets were within 0.38 eV, but 19 missed by over 1 eV, and the worst by 3.9 eV. Sorted afterwards, those with a face that is said to be made neutral by a partly filled plane, or with a warning of a field, did no better than predicting no change, and those with a gap of over 6 eV were about 1.2 eV off. The work and the dipole are unchecked. About a fifth of the library was added after this comparison: most of its magnets, ordered alloys and semimetals, every crystal of over 24 atoms, and those with Pr, Nd or a noble gas.", "properties": {"valence offset": {"bar": "missed, with a mean error in a change of 0.92 eV, against a bar of 0.35 and 1.76 for predicting no change", "least_change_taken_as_resolved": "0.95 eV"}, "conduction offset": {"bar": "missed, with a mean error in a change of 0.70 eV, against a bar of 0.35 and 1.42 for predicting no change", "least_change_taken_as_resolved": "0.95 eV"}}}, "known_limit": "Where our DFT code holds a lanthanide's 4f shell in the core, it uses pslibrary's PAW files with an added f projector. That projector was set by agreement with VASP, so a repeat in VASP isn't wholly independent.", "warnings": ["The 4f electrons of Er are held in the core, as for a trivalent atom, by pslibrary's PAW files with an added f projector that was set by agreement with VASP.", "Only those faces of Ca₅P₃O₁₂F that have small cells were tried, so it may have one of lower energy.", "Nothing tests how far the two crystals would react in time, or whether this interface could be grown. Other faces, endings or oxygen contents can give very different values."], "caution": "Some of these results are doubtful; see the notes after them.", "substrate": {"formula": "Ca5P3O12F", "space_group": "P6_3/m", "lattice_lengths_A": [9.32, 9.32, 6.859], "face": "(10-11)", "cells_in_the_ending": 1, "outer_planes_before_relaxing": "O, Ca at 0.4 Å, O₂ at 0.9 Å, CaPO at 1.3 Å (the cut goes through a plane of Ca₂, and leaves it partly filled, with Ca)", "on_the_relaxed_bare_face": "each element's outermost atom lies at a depth of 0.0 Å for O, 0.8 Å for Ca, 1.2 Å for F and 1.2 Å for P", "hse06_gap_eV": 7.54, "r2scan_rvv10_gap_without_spin_orbit_coupling_eV": 6.38, "spin_orbit_coupling_included": false, "bare_ionisation_energy_eV": 7.38, "bare_electron_affinity_eV": -0.16}, "film": {"formula": "KErS2", "space_group": "R-3m", "lattice_lengths_A": [3.98, 3.98, 21.797], "face": "(10-14)", "cells_in_the_ending": 1, "outer_planes_before_relaxing": "KErS, S at 0.4 Å, KErS at 3.0 Å", "on_the_relaxed_bare_face": "each element's outermost atom lies at a depth of 0.0 Å for K, 0.0 Å for S and 0.5 Å for Er", "note": "The lattice lengths are the unstrained crystal's, and the bare levels the strained film's.", "hse06_gap_eV": 3.2, "r2scan_rvv10_gap_without_spin_orbit_coupling_eV": 2.67, "spin_orbit_coupling_included": true, "bare_ionisation_energy_eV": 5.27, "bare_electron_affinity_eV": 2.07}, "fit": "3 cells of KErS₂(10-14) on 1 of Ca₅P₃O₁₂F(10-11), with [12-3-1] along [1-210], in 98.7 Å² and 252 atoms; the film is strained by −0.6% and −3.2% in the plane and +0.9% along its normal", "values": {"valence_offset_eV": 2.94, "conduction_offset_eV": -1.41, "work_of_separation_J_per_m2": 0.83, "shortest_distance_across_A": 2.19, "interface_dipole_eV": 0.82, "alignment": "straddling (type I), with the lower conduction edge in KErS₂ and the higher valence edge in KErS₂"}, "standard_errors": {}, "definitions": {"valence_offset_eV": "The film's valence edge less the substrate's.", "conduction_offset_eV": "The film's conduction edge less the substrate's.", "work_of_separation_J_per_m2": "The energy to part the interface into two relaxed slabs, with the film still strained.", "shortest_distance_across_A": "The shortest distance between an atom of the substrate and one of the film.", "interface_dipole_eV": "How far joining raises the film's levels against the substrate's, from where a common vacuum level puts them."}, "search": ["the learned potential PET-MAD, with D3's dispersion, relaxed 32 placings, and has a work of separation of 0.91 J/m² for this one", "Ca₅P₃O₁₂F ends, before relaxing and in one cell of its face, in O, Ca at 0.4 Å, O₂ at 0.9 Å, CaPO at 1.3 Å (the cut goes through a plane of Ca₂, and leaves it partly filled, with Ca)", "KErS₂ ends, before relaxing and in one cell of its face, in KErS, S at 0.4 Å, KErS at 3.0 Å", "the potential has no spin, and was given Y in place of Er"], "other_endings": [], "bonding": "shortest distance across 2.19 Å (Er–O, the film's atom first); contacts within 1.17 times their covalent radii and 0.7 Å of both atoms' shortest: Er–O 1.0 per nm² at 2.19 Å, Er–F 1.0 per nm² at 2.29 Å, S–Ca 3.0 per nm² at 2.67–2.92 Å, K–O 3.0 per nm² at 2.74–2.93 Å, K–P 1.0 per nm² at 3.33 Å", "structure": {"cell_A": [[9.32, 0.0, 0.0], [4.66, 10.592, 0.0], [0.0, 0.0, 56.0]], "symbols": "O Ca O O P O Ca Ca F O O P O O O Ca O O P O Ca Ca O P O O Ca O O O P O O F Ca Ca O P O O O Ca Ca O O O P O Ca Ca F O O P O O O Ca O O P O Ca Ca O P O O Ca O O O P O O F Ca Ca O P O O O Ca Ca O O O P O Ca Ca F O O P O O O Ca O O P O Ca Ca O P O O Ca O O O P O O F Ca Ca O P O O O Ca Ca O O O P O Ca Ca F O O P O O O Ca O O P O Ca Ca O P O O Ca O O O P O O F Ca Ca O P O O Ca O S K Er S S K Er S S K Er S S K Er S S K Er S S K Er S S K Er S S K Er S S K Er S S K Er S S K Er S S K Er S S K Er S S K Er S S K Er S S K Er S S K Er S S K Er S S K Er S S K Er S S K Er S", "substrate_atoms": 168, "positions_from_the_learned_potential_A": [[0.75, 0.37, 7.16], [13.19, 9.45, 7.93], [7.76, 10.39, 8.1], [9.15, 5.1, 8.23], [1.67, 0.18, 8.37], [7.36, 7.01, 8.28], [9.13, 2.87, 8.53], [11.49, 6.14, 8.99], [4.15, 7.11, 8.32], [5.38, 1.01, 9.07], [5.62, 9.68, 9.28], [8.39, 6.19, 9.03], [7.94, 0.85, 8.99], [6.86, 3.05, 9.24], [11.66, 8.7, 9.37], [9.26, 9.43, 9.44], [1.6, 1.49, 9.23], [9.55, 7.12, 9.54], [6.69, 1.57, 9.59], [2.02, 4.14, 10.09], [5.87, 7.46, 10.05], [3.62, 2.23, 10.21], [7.71, 5.69, 10.34], [11.91, 8.41, 10.87], [9.18, 3.08, 10.88], [7.64, 8.57, 11.08], [9.35, 0.66, 11.05], [6.77, 1.43, 11.13], [12.08, 6.88, 11.05], [10.63, 8.87, 11.58], [10.52, 3.68, 11.33], [3.86, 0.29, 11.37], [13.17, 9.11, 11.4], [4.71, 3.88, 11.4], [7.02, 3.85, 11.5], [9.24, 6.99, 11.94], [2.02, 2.56, 11.99], [7.71, 9.75, 12.06], [10.3, 4.85, 12.3], [5.47, 6.74, 12.33], [6.33, 10.27, 12.47], [3.49, 5.33, 12.75], [5.87, 0.15, 12.89], [7.65, 5.85, 13.21], [8.53, 9.31, 13.28], [8.44, 0.65, 13.29], [6.24, 6.3, 13.59], [7.44, 2.95, 13.63], [4.66, 9.06, 13.68], [2.38, 1.58, 14.08], [4.66, 1.62, 14.12], [10.1, 7.02, 14.2], [5.45, 5.14, 14.24], [8.23, 1.81, 14.28], [3.32, 7.12, 14.29], [11.31, 9.22, 14.46], [2.67, 4.0, 14.51], [9.32, 4.79, 14.55], [6.27, 7.47, 14.59], [9.59, 2.37, 14.76], [11.32, 7.73, 14.81], [6.54, 10.27, 15.34], [5.75, 3.15, 15.42], [8.23, 8.47, 15.43], [7.44, 1.35, 15.51], [2.66, 3.89, 16.05], [4.39, 9.24, 16.1], [7.71, 4.15, 16.27], [4.66, 6.83, 16.3], [11.31, 7.62, 16.34], [2.67, 2.39, 16.4], [10.66, 4.5, 16.56], [5.75, 9.81, 16.58], [8.53, 6.47, 16.62], [3.88, 4.6, 16.65], [9.32, 9.99, 16.73], [11.6, 10.04, 16.77], [9.32, 2.56, 17.17], [6.54, 8.67, 17.23], [7.74, 5.32, 17.26], [0.88, 0.38, 17.56], [5.45, 2.3, 17.58], [6.33, 5.77, 17.64], [3.47, 0.89, 18.0], [10.51, 6.29, 18.09], [7.65, 1.41, 18.44], [8.53, 4.87, 18.51], [3.78, 6.8, 18.52], [6.24, 1.85, 18.82], [12.1, 9.1, 18.85], [4.66, 4.62, 18.91], [7.04, 7.73, 19.31], [9.32, 7.77, 19.35], [10.1, 2.57, 19.43], [5.45, 0.7, 19.46], [3.57, 7.96, 19.5], [3.32, 2.68, 19.52], [11.31, 4.78, 19.68], [7.33, 10.15, 19.74], [9.32, 0.35, 19.78], [6.27, 3.03, 19.82], [4.93, 8.52, 19.99], [2.0, 3.29, 20.04], [6.54, 5.83, 20.57], [10.41, 9.3, 20.65], [8.23, 4.02, 20.66], [12.1, 7.5, 20.74], [7.32, 10.04, 21.27], [4.39, 4.8, 21.32], [12.37, 10.3, 21.49], [4.66, 2.39, 21.53], [1.99, 3.18, 21.57], [7.33, 8.54, 21.63], [1.34, 0.06, 21.79], [5.75, 5.37, 21.8], [8.53, 2.03, 21.85], [3.88, 0.16, 21.88], [9.32, 5.55, 21.96], [11.6, 5.6, 22.0], [4.66, 8.71, 22.4], [6.54, 4.22, 22.45], [7.74, 0.88, 22.49], [5.54, 6.53, 22.79], [10.12, 8.35, 22.73], [6.32, 1.34, 22.84], [8.08, 7.03, 23.15], [1.18, 1.85, 23.32], [12.31, 7.45, 23.63], [8.52, 0.43, 23.74], [3.68, 2.3, 23.88], [10.91, 7.96, 23.98], [2.59, 4.55, 24.16], [4.75, 0.21, 24.13], [6.96, 3.32, 24.56], [9.25, 3.25, 24.69], [5.44, 8.73, 24.69], [10.08, 6.87, 24.7], [3.46, 3.48, 24.85], [7.94, 9.01, 24.47], [1.8, 0.38, 25.21], [7.32, 5.72, 25.0], [4.63, 6.52, 25.03], [10.97, 9.17, 24.93], [4.81, 4.14, 25.23], [6.68, 9.45, 25.24], [6.32, 1.4, 25.61], [10.32, 4.89, 25.85], [12.78, 10.24, 25.84], [2.73, 3.05, 26.15], [7.29, 5.56, 26.54], [9.23, 10.59, 26.62], [2.92, 5.82, 26.84], [9.25, 8.29, 26.48], [6.98, 9.08, 26.71], [7.16, 4.08, 26.9], [6.01, 6.26, 27.06], [5.74, 0.98, 26.98], [3.74, 8.16, 26.77], [8.57, 6.14, 27.16], [5.54, 10.49, 28.6], [2.71, 0.98, 27.46], [4.76, 4.31, 27.66], [6.85, 0.27, 27.74], [12.23, 7.16, 27.62], [5.04, 2.09, 27.76], [10.85, 7.66, 27.94], [5.61, 8.22, 28.21], [3.79, 6.93, 28.87], [6.99, 3.38, 48.84], [5.57, 6.15, 48.84], [10.93, 7.96, 48.43], [2.6, 5.4, 48.46], [11.02, 7.91, 45.77], [6.51, 3.62, 45.7], [2.68, 5.36, 45.7], [5.16, 6.36, 45.5], [2.63, 5.35, 42.91], [10.58, 8.14, 42.71], [5.15, 6.38, 42.71], [6.1, 3.87, 42.5], [5.08, 6.36, 39.97], [11.47, 5.62, 39.77], [6.03, 3.86, 39.77], [10.09, 8.41, 39.56], [5.96, 3.84, 37.04], [4.59, 6.63, 36.83], [10.03, 8.4, 36.83], [10.98, 5.89, 36.62], [10.01, 8.43, 34.06], [5.58, 4.1, 33.73], [10.91, 5.9, 33.87], [4.14, 6.86, 33.77], [10.91, 5.81, 31.16], [9.7, 8.61, 30.32], [4.1, 6.83, 31.06], [5.01, 4.32, 30.52], [10.1, 10.44, 48.84], [4.02, 2.62, 48.84], [9.38, 4.43, 48.43], [1.04, 1.87, 48.46], [9.46, 4.38, 45.77], [4.96, 0.09, 45.7], [1.13, 1.83, 45.7], [3.61, 2.83, 45.5], [1.08, 1.82, 42.91], [9.03, 4.61, 42.71], [3.59, 2.85, 42.71], [4.55, 0.34, 42.5], [3.52, 2.83, 39.97], [9.91, 2.09, 39.77], [4.48, 0.33, 39.77], [8.54, 4.88, 39.56], [4.41, 0.31, 37.04], [3.04, 3.1, 36.83], [8.47, 4.87, 36.83], [9.43, 2.36, 36.62], [8.44, 4.89, 34.09], [4.01, 0.54, 33.66], [9.34, 2.36, 33.83], [2.6, 3.32, 33.78], [9.39, 2.43, 31.06], [8.1, 5.12, 29.95], [2.6, 3.33, 31.16], [3.41, 0.9, 30.36], [8.55, 6.91, 48.84], [7.13, 9.68, 48.84], [7.83, 0.89, 48.43], [4.15, 8.93, 48.46], [7.91, 0.85, 45.77], [8.07, 7.15, 45.7], [4.24, 8.89, 45.7], [6.72, 9.89, 45.5], [4.19, 8.88, 42.91], [7.47, 1.08, 42.71], [6.7, 9.91, 42.71], [7.65, 7.4, 42.5], [6.63, 9.89, 39.97], [13.02, 9.15, 39.77], [7.59, 7.39, 39.77], [6.99, 1.35, 39.56], [7.52, 7.37, 37.04], [6.14, 10.16, 36.83], [6.92, 1.34, 36.83], [12.53, 9.42, 36.62], [6.88, 1.35, 34.06], [7.1, 7.64, 33.78], [12.5, 9.42, 33.84], [5.7, 10.44, 33.67], [12.52, 9.41, 31.14], [6.52, 1.52, 30.14], [5.64, 10.48, 30.91], [6.61, 7.9, 30.7]], "relaxed_positions_A": [[0.75, 0.37, 7.16], [13.19, 9.45, 7.93], [7.76, 10.39, 8.1], [9.15, 5.1, 8.23], [1.67, 0.18, 8.37], [7.36, 7.01, 8.28], [9.13, 2.87, 8.53], [11.49, 6.14, 8.99], [4.15, 7.11, 8.32], [5.38, 1.01, 9.07], [5.62, 9.68, 9.28], [8.39, 6.19, 9.03], [7.94, 0.85, 8.99], [6.86, 3.05, 9.24], [11.66, 8.7, 9.37], [9.26, 9.43, 9.44], [1.6, 1.49, 9.23], [9.55, 7.12, 9.54], [6.69, 1.57, 9.59], [2.02, 4.14, 10.09], [5.87, 7.46, 10.05], [3.62, 2.23, 10.21], [7.71, 5.69, 10.34], [11.91, 8.41, 10.87], [9.18, 3.08, 10.88], [7.64, 8.57, 11.08], [9.35, 0.66, 11.05], [6.77, 1.43, 11.13], [12.08, 6.88, 11.05], [10.63, 8.87, 11.58], [10.52, 3.68, 11.33], [3.86, 0.29, 11.37], [13.17, 9.11, 11.4], [4.71, 3.88, 11.4], [7.02, 3.85, 11.5], [9.24, 6.99, 11.94], [2.02, 2.56, 11.99], [7.71, 9.75, 12.06], [10.3, 4.85, 12.3], [5.47, 6.74, 12.33], [6.33, 10.27, 12.47], [3.49, 5.33, 12.75], [5.87, 0.15, 12.89], [7.65, 5.85, 13.21], [8.53, 9.31, 13.28], [8.44, 0.65, 13.29], [6.24, 6.3, 13.59], [7.44, 2.95, 13.63], [4.66, 9.06, 13.68], [2.38, 1.58, 14.08], [4.66, 1.62, 14.12], [10.1, 7.02, 14.2], [5.45, 5.14, 14.24], [8.23, 1.81, 14.28], [3.32, 7.12, 14.29], [11.31, 9.22, 14.46], [2.67, 4.0, 14.51], [9.32, 4.79, 14.55], [6.27, 7.47, 14.59], [9.59, 2.37, 14.76], [11.32, 7.73, 14.81], [6.54, 10.27, 15.34], [5.75, 3.15, 15.42], [8.23, 8.47, 15.43], [7.44, 1.35, 15.51], [2.66, 3.89, 16.05], [4.39, 9.24, 16.1], [7.71, 4.15, 16.27], [4.66, 6.83, 16.3], [11.31, 7.62, 16.34], [2.67, 2.39, 16.4], [10.66, 4.5, 16.56], [5.75, 9.81, 16.58], [8.53, 6.47, 16.62], [3.88, 4.6, 16.65], [9.32, 9.99, 16.73], [11.6, 10.04, 16.77], [9.32, 2.56, 17.17], [6.54, 8.67, 17.23], [7.74, 5.32, 17.26], [0.88, 0.38, 17.56], [5.45, 2.3, 17.58], [6.33, 5.77, 17.64], [3.47, 0.89, 18.0], [10.51, 6.29, 18.09], [7.65, 1.41, 18.44], [8.53, 4.87, 18.51], [3.78, 6.8, 18.52], [6.24, 1.85, 18.82], [12.1, 9.1, 18.85], [4.66, 4.62, 18.91], [7.04, 7.73, 19.31], [9.32, 7.77, 19.35], [10.1, 2.57, 19.43], [5.45, 0.7, 19.46], [3.57, 7.96, 19.5], [3.32, 2.68, 19.52], [11.31, 4.78, 19.68], [7.33, 10.15, 19.74], [9.32, 0.35, 19.78], [6.27, 3.03, 19.82], [4.93, 8.52, 19.99], [2.0, 3.29, 20.04], [6.54, 5.83, 20.57], [10.41, 9.3, 20.65], [8.23, 4.02, 20.66], [12.1, 7.5, 20.74], [7.32, 10.04, 21.27], [4.39, 4.8, 21.32], [12.37, 10.3, 21.49], [4.66, 2.39, 21.53], [1.99, 3.18, 21.57], [7.33, 8.54, 21.63], [1.34, 0.06, 21.79], [5.75, 5.37, 21.8], [8.53, 2.03, 21.85], [3.88, 0.16, 21.88], [9.32, 5.55, 21.96], [11.6, 5.6, 22.0], [4.66, 8.71, 22.4], [6.54, 4.22, 22.45], [7.74, 0.88, 22.49], [5.54, 6.53, 22.79], [10.12, 8.36, 22.72], [6.32, 1.34, 22.83], [8.09, 7.04, 23.18], [1.17, 1.86, 23.35], [12.3, 7.45, 23.62], [8.52, 0.42, 23.74], [3.67, 2.3, 23.87], [10.91, 7.97, 23.98], [2.57, 4.55, 24.14], [4.76, 0.22, 24.15], [6.93, 3.35, 24.58], [9.23, 3.28, 24.67], [5.45, 8.72, 24.67], [10.06, 6.88, 24.7], [3.44, 3.49, 24.84], [7.95, 9.03, 24.47], [1.77, 0.38, 25.21], [7.27, 5.75, 24.99], [4.64, 6.53, 25.06], [10.97, 9.18, 24.93], [4.78, 4.14, 25.23], [6.68, 9.45, 25.24], [6.33, 1.4, 25.6], [10.32, 4.89, 25.86], [12.79, 10.26, 25.87], [2.69, 3.05, 26.13], [7.28, 5.57, 26.53], [9.22, 10.61, 26.6], [2.92, 5.82, 26.83], [9.26, 8.31, 26.51], [6.98, 9.08, 26.71], [7.15, 4.08, 26.87], [6.0, 6.27, 27.07], [5.73, 0.99, 26.97], [3.75, 8.15, 26.76], [8.57, 6.15, 27.12], [5.53, 10.51, 28.59], [2.7, 0.99, 27.48], [4.77, 4.33, 27.7], [6.84, 0.28, 27.73], [12.24, 7.16, 27.63], [5.04, 2.12, 27.73], [10.86, 7.66, 27.94], [5.6, 8.23, 28.22], [3.8, 6.91, 28.86], [7.05, 3.34, 48.72], [5.63, 6.12, 48.72], [10.99, 7.92, 48.31], [2.66, 5.37, 48.34], [11.08, 7.88, 45.65], [6.57, 3.59, 45.58], [2.75, 5.32, 45.57], [5.22, 6.33, 45.38], [2.7, 5.32, 42.79], [10.64, 8.11, 42.59], [5.21, 6.35, 42.59], [6.16, 3.84, 42.38], [5.14, 6.33, 39.85], [11.53, 5.59, 39.65], [6.09, 3.82, 39.65], [10.15, 8.38, 39.44], [6.02, 3.81, 36.91], [4.65, 6.6, 36.71], [10.09, 8.36, 36.71], [11.04, 5.86, 36.5], [10.08, 8.38, 33.94], [5.62, 4.07, 33.7], [10.96, 5.88, 33.81], [4.16, 6.84, 33.69], [10.98, 5.77, 31.1], [9.74, 8.58, 30.4], [4.13, 6.81, 31.03], [5.02, 4.31, 30.51], [10.16, 10.4, 48.72], [4.08, 2.59, 48.72], [9.44, 4.39, 48.31], [1.1, 1.84, 48.34], [9.52, 4.35, 45.65], [5.02, 0.05, 45.58], [1.19, 1.79, 45.57], [3.67, 2.8, 45.38], [1.14, 1.79, 42.79], [9.09, 4.58, 42.59], [3.65, 2.82, 42.59], [4.61, 0.31, 42.38], [3.58, 2.8, 39.85], [9.97, 2.06, 39.65], [4.54, 0.29, 39.65], [8.6, 4.85, 39.44], [4.47, 0.27, 36.91], [3.1, 3.07, 36.71], [8.53, 4.83, 36.71], [9.49, 2.33, 36.5], [8.51, 4.86, 33.97], [4.06, 0.51, 33.64], [9.39, 2.34, 33.78], [2.63, 3.3, 33.69], [9.45, 2.4, 31.01], [8.1, 5.11, 30.17], [2.62, 3.31, 31.14], [3.41, 0.89, 30.31], [8.61, 6.87, 48.72], [7.19, 9.65, 48.72], [7.89, 0.86, 48.31], [4.21, 8.9, 48.34], [7.97, 0.82, 45.65], [8.13, 7.12, 45.58], [4.3, 8.86, 45.57], [6.78, 9.86, 45.38], [4.25, 8.85, 42.79], [7.53, 1.05, 42.59], [6.76, 9.88, 42.59], [7.71, 7.37, 42.38], [6.69, 9.86, 39.85], [13.08, 9.12, 39.65], [7.65, 7.36, 39.65], [7.05, 1.32, 39.44], [7.58, 7.34, 36.91], [6.2, 10.13, 36.71], [6.98, 1.3, 36.71], [12.6, 9.39, 36.5], [6.95, 1.31, 33.95], [7.14, 7.62, 33.74], [12.55, 9.4, 33.77], [5.73, 10.42, 33.58], [12.58, 9.37, 31.07], [6.55, 1.49, 30.17], [5.67, 10.47, 30.88], [6.63, 7.9, 30.66]], "largest_force_eV_per_A": 0.036}, "notes_on_the_results": {"warnings": ["Ca₅P₃O₁₂F's bare levels, and so the dipole, are those of its partly filled plane, and may be far from a real surface's. So may the line-up, where the crystals hardly bond.", "The joined cell has rearranged, moving an atom of F in Ca₅P₃O₁₂F by 2.0 Å, and another search could end elsewhere.", "Alone, the slab of Ca₅P₃O₁₂F has rearranged, moving an atom of F by 1.3 Å. Its bare levels are that slab's, and the work is measured against it."]}, "run_times": ["structure search with the learned potential PET-MAD and D3 (252 atoms): 1,438 s on 16 vCPUs (AMD EPYC).", "r²SCAN+rVV10 potentials and edges of a bulk crystal in our DFT code, 2 runs (4 to 42 atoms): 4 to 20 s each on 16 vCPUs (AMD EPYC).", "HSE06 band edges of a bulk crystal in our DFT code (42 atoms): 17 s on 60 vCPUs (AMD EPYC).", "HSE06 band edges of a bulk crystal in our DFT code (4 atoms): 20 s on 16 vCPUs (AMD EPYC).", "r²SCAN+rVV10 relaxation of a slab in our DFT code, 3 runs (84 to 252 atoms): 112 to 1,485 s each on 16 vCPUs (AMD EPYC, Intel Xeon).", "r²SCAN+rVV10 single point of a slab in our DFT code, 3 runs (84 to 252 atoms): 124 to 467 s each on 16 vCPUs (AMD EPYC, Intel Xeon)."]}